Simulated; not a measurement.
{"formula": "La11In6Si4", "space_group": "I4/mmm", "property": "magnetic ground state among collinear orders", "method": {"name": "r²SCAN", "program": "dft", "known_error": "On metals with no moment on V to Ni or in an f shell in our tests, it told rightly whether a magnet has a net moment or is an antiferromagnet in 4 of 7, gave moments to 7 of 18 that have no magnetic order, and made weak magnets' moments several times too large. Its competing phases and elements may have used any of our builds. Put on one zero, their energies agreed within 0.13 meV per atom in nine of ten, but about one magnetic run in fifty ended in another state."}, "notes": ["The moments are spins alone, and a site's is that within a sphere whose radius is about 0.4 of its atom's shortest bond.", "A label such as La1 counts that element's sites, in the structure's order."], "caution": "Some of these results are doubtful; see the notes after them.", "values": {"magnetic_order": "ferromagnetic", "kind_of_order_is_decided_in_this_method": false, "net_moment_μB_per_formula_unit": 1.18, "magnetisation_T": 0.022, "site_moments_μB": {"La1": 0.04, "La4": 0.04, "In2": 0.03}, "spin_polarisation_at_fermi_level_percent": -23}, "structure": {"cell": {"a": 12.206, "c": 16.927}, "sites": [["La", "4e", 0, 0, 0.3388], ["La", "8h", 0.1659, 0.1659, 0], ["La", "16n", 0, 0.2519, 0.1887], ["La", "16n", 0, 0.3465, 0.4048], ["In", "8h", 0.3724, 0.3724, 0], ["In", "16m", 0.2078, 0.2078, 0.3298], ["Si", "4d", 0, 0.5, 0.25], ["Si", "4e", 0, 0, 0.1255], ["Si", "8i", 0.3435, 0, 0]], "relaxed_in": "r²SCAN", "starting_structure": "a guess, made by putting other elements into another crystal's structure, and relaxing or resizing it with learned potentials"}, "ground_state": {"method": "r²SCAN", "program": "dft", "energy_above_hull_meV_per_atom": 3}, "notes_on_the_results": {"notes": ["The polarisation is averaged over about 0.1 eV, and is negative since it favours the minority spin.", "The magnetic order is undecided, since a rougher run with opposed spins, which are slight within the atomic spheres, ended near or below parallel spins and wasn't followed up. The values are for the lowest of the other states. DFT often gives a metal weak moments that the real one lacks, so this one's may not be real.", "No state is clearly lower than this one, of those found from nine collinear starts. One rougher run, whose opposed spins are slight within the atomic spheres, ended 1.0 meV per magnetic atom above parallel spins, and isn't counted among the other states. The atoms that count as magnetic here are 9/11 of the La."]}}